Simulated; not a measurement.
{"film": "amorphous In–Sb oxide (In:Sb = 5:1)", "defect": "one H in an oxygen vacancy", "series": "Single H atoms in oxygen vacancies in amorphous In–Sb oxide (In:Sb = 5:1), from site to site", "method": "Plane-wave PAW DFT in our DFT code, at the one k-point (¼, ¼, ¼) and at the film's own fixed lattice. r²SCAN found the structures, with the middle of a smooth cutoff at 330 eV in the searches and then at 540 eV. HSE06, DD-PBE0 and HISS are single points at those structures, at 510 eV. DD-PBE0 has 1/ε∞ = 0.25 of exact exchange, by the film's calculated ε∞, and HISS is a double range-separated hybrid. An even number of electrons was relaxed without spin, and then tested for a lower magnetic state in r²SCAN, but in the hybrids only at saddles with a narrow gap. \"HSE06, relaxed\" is no single point, but has each structure converged again in HSE06. At each charge DFT relaxed starting structures about the site, and for a full shell that stayed there a learned potential proposed more. The lowest form at the site was taken, which needn't be the lowest in the cell. Where hops were searched, it then settled, step by step, into any lower minimum that it reaches with its electrons kept, either over less than 0.2 eV or, if that minimum is no hop away, by a way no higher than its lowest hop. Values are for the settled form unless they say otherwise. Only forms with the H on metal were searched, and a hydroxyl beside trapped electrons may lie lower, as one did by 1.1 eV in r²SCAN in a cell of amorphous SnO₂. Further electrons count as the defect's if a metal within 4.2 Å of the H has a good share of them, so their trap may be a new bond beside it. Some starts at −1 moved metals, an O or the H by 1 to 3 Å to make room for one, and how fast such a form arises is unknown. The learned potential followed up only the first round of those starts, and only where that gave a new or lower form. A hop moves an O or H by over 1.5 Å to another site, or changes what an H is bonded to. It keeps any trapped electrons at every minimum and saddle on its way, and in r²SCAN has a barrier back of at least 0.15 eV. Its barrier is r²SCAN's highest saddle over the start, with no zero-point energy or correction for images. Where it has several, those within 0.1 eV of that one were tested too, and some lower ones, as where its prefactor is large. Its rate adds the waiting time over any of them that lengthens the wait by a quarter or more in some method. An untested one may still be the slowest. A rate is along that one way, and counts no time in any minimum but the start. A hop's end may fall further. A single hop may be undone, so these aren't the activation energies of diffusion. Climbing-image nudged elastic bands (NEBs) ran towards the likeliest neighbouring minima. A saddle was sought at each hump, and any that converged was relaxed down both sides, until saddles, or NEBs with no hump, joined the two ends, or a few rounds had run. The lowest hops found are given, with each sort of end in turn. Rates are from harmonic transition-state theory with quantum modes and no thermal expansion, times Skodje and Truhlar's tunnelling factor for a parabolic barrier. A prefactor is one saddle's rate divided by exp(−barrier/kT), so it includes the zero-point energy, which the barrier leaves out. Every method's rate has r²SCAN's prefactor, in which any other mode within 15 cm⁻¹ of zero counts as 15. The modes are the whole cell's, at the lower cutoff. Structures and charges are r²SCAN's. A metal counts as bonded to O and to H within 2.65 and 2.45 Å for In and 2.55 and 2.25 Å for Sb. A bond to O is broken or made if it passes that by 0.15 Å on both sides. Coordinates are in Å from the O, the vacant site, the H or the middle of two H.", "film's_making": "The film is modelled by 6 cubic and periodic cells of 160 atoms, with no surface and no hydrogen of their own. They're fully oxidised (In at +3, Sb at +5), so no cation dopes them, and they have no carriers. A learned potential cooled each from a melt, at 30 K/ps from 1,900 to 700 K, at no pressure. Its cations began mixed at random, and cells so small can't show whether they would separate. 4 more of this film's cells were dropped for an O–O bond. r²SCAN relaxed the cells to zero pressure, though a cube keeps a shear stress, mostly of 1 to 2 GPa, and aged them: it put a vacancy (neutral, and +2) or a proton at each O, or a hydride beside each metal atom, relaxed, undid that and relaxed again, and kept forms that were over 0.04 eV lower with no O–O or metal–metal bond. A wider search can still find lower ones. A sputtered or ALD film isn't made so, and its structure may differ.", "known_errors": "A random sample of defects was repeated, across some tens of amorphous oxides of In or Sn with various other cations. At the same structures, 55 r²SCAN barriers differed in VASP by 0.04 eV (root mean square; 5% of their mean). Against the RPA at the same structures, 227 barriers differed by 14% of their mean in r²SCAN, 8% in HSE06, 7% in DD-PBE0 and 18% in HISS (root mean squares). On average r²SCAN's were 7% lower, and HISS's 7% higher. The following tests are of the same methods in amorphous In–Ga–Zn oxides, and not in this film. At 34 sites r²SCAN's search was repeated with twice the effort and another seed. Of their 50 lowest barriers, 37 stayed within 0.05 eV. The rest moved by a median of 24%, and three several-fold, mostly as the defect began in another form. At the full cutoff and with opposite finite differences, 12 hops' r²SCAN prefactors moved by 0.08 of a decade (root mean square; 20%), but the harmonic approximation itself wasn't tested. Converged again in cells eight times as large, in r²SCAN at the lower cutoff, 61 barriers moved by 0.10 eV (root mean square; 12% of their mean), and most where the defect rearranges the film widely. Nine more had saddles whose filled level lay over r²SCAN's conduction edge or within 0.3 eV of it, and at least four of those ionised. Even with their electrons kept at the defect, the nine fell by 25% on average (17% in HSE06 at those structures), and two by over 75%.", "lab_check": "Nothing that this method gives for defects in this film has been checked against measurements. Against six measured amorphous oxides with Sn or Mg, HSE06's gaps were on average 31% too narrow, and HISS's and DD-PBE0's 12 and 15% off (root mean squares). What follows is of the same method in oxides of In, Ga and Zn alone. We found no measured barrier or rate that is known to be this defect's, so these values are unchecked. Models of films' anneals and transistors' drift that were built on like calculations have missed their tests against measurements.", "cell": {"atoms": "In50 Sb10 O100", "side_Å": 12.83, "film's_density_g/cm³": 6.74}, "site": "cell 2, site 114 (In3Sb), an O that was chosen at random, apart from its cell's others", "charges": [{"charge": "+1", "start": {"vacant_O_site_in_the_perfect_film": {"its_metals_(and_how_many_O_each_has)": "Sb at 1.97 Å (6 O), In at 2.14 Å (6 O), In at 2.39 Å (7 O), In at 2.48 Å (5 O)", "Bader_charge_e": -1.27, "electron's_potential_energy_over_the_mean_at_O_eV": -0.18}, "hydrogen_is": "H on metal", "hydrogen": [{"nearest_O_Å": 2.433, "its_metals": "Sb at 1.79 Å (4 O), In at 2.17 Å (5 O)", "Bader_charge_e": -0.4}]}, "search": "56 relaxations at neighbouring places, 21 NEBs and 25 saddles", "ionising": "It can give electrons to the conduction band, as it becomes a hydroxyl. In r²SCAN the lowest such way found has its top 0.63 eV over the start. That is only an upper bound, and has no rate, since the band lies well over its true edge at this k-point. That way is lower than any hop that was found at this charge, so in r²SCAN it would probably ionise first.", "hops": [{"hop": "from H on metal to a hydroxyl", "saddles_on_the_way": 1, "H_moves_Å": [0.48], "film's_change": {"furthest_move": "O by 1.17 Å", "move_over_0.5_Å": "3 O and 1 Sb", "bonds_broken": "1 In–O and 1 Sb–O", "bonds_made": "2 In–O and 1 Sb–O"}, "saddle": {"its_unstable_mode_moves_most": "H", "hydrogen": [{"nearest_O_Å": 1.469, "its_metals": "Sb at 1.81 Å (4 O)", "Bader_charge_e": 0.01}], "atoms_within_3.5_Å_of_the_moving_H_xyz": "H 0.00 0.00 0.00; O -0.52 -0.57 1.25; Sb 0.90 -0.02 -1.57; O 0.87 -2.03 -1.25; In 0.09 1.24 2.24; O -1.96 -0.54 -1.68; In 0.36 -2.49 0.83; In -2.58 -0.96 0.33; O 2.71 0.38 -0.88; O 0.15 1.86 -2.22; O 1.91 1.93 1.52; O -2.86 1.10 1.01", "imaginary_wavenumber_cm⁻¹": 734}, "end": {"hydrogen_is": "a hydroxyl", "hydrogen": [{"nearest_O_Å": 0.987, "next_O_Å": 2.75, "between_those_O_Å": 3.22, "nearest_O's_metals": "In at 2.16 Å (5 O), In at 2.26 Å (6 O), In at 2.48 Å (5 O)", "Bader_charge_e": 0.52}], "trapped_electrons": {"of_the_highest_filled_level": "Sb with 5 O has 17% (and gains 0.89 e)"}}, "end_over_the_start_eV": {"r²SCAN": 0.03, "HSE06": -0.16, "DD-PBE0": -0.15, "HISS": -0.09, "HSE06, relaxed": -0.21}, "barrier_eV": {"r²SCAN": 0.68, "HSE06": 0.62, "DD-PBE0": 0.63, "HISS": 0.69, "HSE06, relaxed": 0.61}, "barrier's_range_across_methods": {"eV": 0.07, "percent_of_their_mean": 11}, "zero-point_change_eV": -0.03, "rates": {"100 °C": {"prefactor_THz": 6.3, "log10_of_the_rate_per_second": {"r²SCAN": 3.7, "HSE06": 4.4, "DD-PBE0": 4.3, "HISS": 3.5, "HSE06, relaxed": 4.5}, "range_in_decades": 1.0, "H's_rate_over_D's": 1.8}, "250 °C": {"prefactor_THz": 4.4, "log10_of_the_rate_per_second": {"r²SCAN": 6.1, "HSE06": 6.7, "DD-PBE0": 6.6, "HISS": 6.0, "HSE06, relaxed": 6.7}, "range_in_decades": 0.7, "H's_rate_over_D's": 1.5}, "400 °C": {"prefactor_THz": 3.8, "log10_of_the_rate_per_second": {"r²SCAN": 7.5, "HSE06": 7.9, "DD-PBE0": 7.9, "HISS": 7.4, "HSE06, relaxed": 8.0}, "range_in_decades": 0.5, "H's_rate_over_D's": 1.4}}, "notes": ["At the end, in r²SCAN, the highest filled level lies over the conduction edge or within 0.3 eV of it, so in a larger cell the band may take its electrons."]}, {"hop": "from H on metal to a hydroxyl", "saddles_on_the_way": 3, "H_moves_Å": [2.52], "film's_change": {"furthest_move": "O by 1.30 Å", "move_over_0.5_Å": "7 O and 1 Sb", "bonds_broken": "3 In–O and 1 Sb–O", "bonds_made": "4 In–O"}, "saddle": {"its_unstable_mode_moves_most": "H", "hydrogen": [{"nearest_O_Å": 1.625, "its_metals": "Sb at 1.77 Å (4 O)", "Bader_charge_e": -0.1}], "atoms_within_3.5_Å_of_the_moving_H_xyz": "H 0.00 0.00 0.00; O -1.48 -0.04 -0.67; Sb 1.38 0.67 -0.88; O 1.55 -1.28 -1.45; O 0.33 2.45 -0.50; In -2.23 -0.37 1.36; In 0.70 -1.90 1.83; O -0.13 -0.28 2.83; In -1.59 2.03 -1.45; O 0.89 1.09 -2.74; O -1.77 1.76 1.88; O -1.44 -2.46 1.29; O 3.09 1.15 -0.16; In 0.27 1.88 2.85; In -2.36 -1.38 -2.18", "imaginary_wavenumber_cm⁻¹": 987}, "end": {"hydrogen_is": "a hydroxyl", "hydrogen": [{"nearest_O_Å": 0.996, "next_O_Å": 1.77, "between_those_O_Å": 2.76, "nearest_O's_metals": "In at 2.29 Å (6 O), In at 2.29 Å (6 O), In at 2.41 Å (5 O)", "Bader_charge_e": 0.6}], "trapped_electrons": {"of_the_highest_filled_level": "Sb with 3 O has 19% (and gains 1.05 e)"}}, "end_over_the_start_eV": {"r²SCAN": -0.93, "HSE06": -1.01, "DD-PBE0": -1.02, "HISS": -0.96, "HSE06, relaxed": -1.03}, "barrier_eV": {"r²SCAN": 0.95, "HSE06": 0.95, "DD-PBE0": 0.95, "HISS": 1.03, "HSE06, relaxed": 0.94}, "barrier's_range_across_methods": {"eV": 0.09, "percent_of_their_mean": 10}, "zero-point_change_eV": -0.05, "rates": {"100 °C": {"prefactor_THz": 20.0, "log10_of_the_rate_per_second": {"r²SCAN": 0.4, "HSE06": 0.5, "DD-PBE0": 0.4, "HISS": -0.7, "HSE06, relaxed": 0.6}, "range_in_decades": 1.3, "H's_rate_over_D's": 2.2}, "250 °C": {"prefactor_THz": 12.0, "log10_of_the_rate_per_second": {"r²SCAN": 3.9, "HSE06": 4.0, "DD-PBE0": 3.9, "HISS": 3.1, "HSE06, relaxed": 4.0}, "range_in_decades": 0.9, "H's_rate_over_D's": 1.7}, "400 °C": {"prefactor_THz": 9.7, "log10_of_the_rate_per_second": {"r²SCAN": 5.8, "HSE06": 5.9, "DD-PBE0": 5.8, "HISS": 5.2, "HSE06, relaxed": 5.9}, "range_in_decades": 0.7, "H's_rate_over_D's": 1.6}}}, {"hop": "H moves among the metals", "saddles_on_the_way": 1, "H_moves_Å": [3.03], "film's_change": {"furthest_move": "O by 1.63 Å", "move_over_0.5_Å": "1 O and 1 In", "bonds_broken": "2 In–O", "bonds_made": "1 In–O"}, "saddle": {"its_unstable_mode_moves_most": "H", "hydrogen": [{"nearest_O_Å": 2.173, "its_metals": "Sb at 1.79 Å (5 O), In at 2.42 Å (5 O)", "Bader_charge_e": -0.35}], "atoms_within_3.5_Å_of_the_moving_H_xyz": "H 0.00 0.00 0.00; Sb -0.52 -1.58 -0.68; O -2.09 -0.24 -0.54; O 1.30 -1.85 0.17; In 1.11 1.51 1.54; O 0.91 -0.90 -2.19; O 0.08 -0.02 2.60; O 2.22 1.49 -0.24; In -1.85 1.96 -0.55; In 2.61 -0.51 -0.84; O -0.32 2.84 0.57; O -0.42 2.17 -2.17; O -0.97 -3.34 0.11", "imaginary_wavenumber_cm⁻¹": 77}, "end": {"hydrogen_is": "H on metal", "hydrogen": [{"nearest_O_Å": 2.36, "its_metals": "Sb at 1.79 Å (4 O), In at 2.19 Å (5 O)", "Bader_charge_e": -0.41}]}, "end_over_the_start_eV": {"r²SCAN": 0.72, "HSE06": 0.8, "DD-PBE0": 0.8, "HISS": 0.93}, "barrier_eV": {"r²SCAN": 1.53, "HSE06": 1.49, "DD-PBE0": 1.49, "HISS": 1.57, "HSE06, relaxed": 1.47}, "barrier's_range_across_methods": {"eV": 0.11, "percent_of_their_mean": 7}, "zero-point_change_eV": 0.0, "rates": {"100 °C": {"prefactor_THz": 2.0, "log10_of_the_rate_per_second": {"r²SCAN": -8.3, "HSE06": -7.8, "DD-PBE0": -7.8, "HISS": -8.9, "HSE06, relaxed": -7.5}, "range_in_decades": 1.5, "H's_rate_over_D's": 1.0}, "250 °C": {"prefactor_THz": 2.1, "log10_of_the_rate_per_second": {"r²SCAN": -2.4, "HSE06": -2.0, "DD-PBE0": -2.0, "HISS": -2.8, "HSE06, relaxed": -1.8}, "range_in_decades": 1.0, "H's_rate_over_D's": 1.0}, "400 °C": {"prefactor_THz": 2.2, "log10_of_the_rate_per_second": {"r²SCAN": 0.9, "HSE06": 1.2, "DD-PBE0": 1.2, "HISS": 0.6, "HSE06, relaxed": 1.4}, "range_in_decades": 0.8, "H's_rate_over_D's": 1.0}}, "notes": ["At the end, relaxing in HSE06 led to another structure, with a move of 1.3 Å, so that has no value."]}]}], "note_on_the_runs": "A run of rough relaxations has up to four, with the time of all and the steps of the longest.", "run_times": ["rough r²SCAN relaxations of a search, in our DFT code, 18 runs (160 atoms): 472 to 2,075 s each on 4 vCPUs (AMD EPYC, Intel Xeon).", "rough r²SCAN bands, with their saddles and descents, in our DFT code, 21 runs (160 atoms): 459 to 2,743 s each on 4 vCPUs (AMD EPYC, Intel Xeon).", "r²SCAN saddle search and single point, in our DFT code, 4 runs (160 atoms): 304 to 545 s each on 8 vCPUs (Intel Xeon).", "single points in HSE06, DD-PBE0, HISS, with the search for lower states, in our DFT code, 6 runs (160 atoms): 42 to 58 s each on one H100.", "HSE06 saddle search and single point, in our DFT code, 3 runs (160 atoms): 32 to 37 s each on one H100.", "r²SCAN relaxation and single point, in our DFT code, 3 runs (160 atoms): 176 to 311 s each on 8 vCPUs (AMD EPYC, Intel Xeon).", "HSE06 relaxation and single point, in our DFT code, 3 runs (160 atoms): 24 to 27 s each on one H100.", "the whole cell's rough r²SCAN force constants, by finite differences, in our DFT code, 4 runs (160 atoms): 164 to 205 s each on one H100."]}